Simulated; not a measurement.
{"material": "amorphous Sb₁₃As₁₁Si₆S₅₃.₉Se₁₆.₁", "family": "chalcogenide glasses", "design": {"Ge": 0, "As": 11, "Sb": 13, "Si": 6, "Ga": 0, "chalcogens": {"S": 77, "Se": 23}}, "nominal_atomic_percent": {"Sb": 13, "As": 11, "Si": 6, "S": 53.9, "Se": 16.1}, "method": "One small cell of this glass. Two learned potentials were used, both NEPs fitted to r²SCAN-D3. The second is the first, fitted further with 1,739 structures of Sb with S, Se or Te. The second quenched this cell from the melt, at the density of its own larger glasses. The first's quench, which is also among the runs, only gave the glass's own record its density. r²SCAN-D3 in the DFT code relaxed the atoms without spin, with the volume held, and HSE06 was run on the result. A gap lies between a cell's highest filled and lowest empty levels at Γ. The gap without tail states leaves about four orbitals per hundred atoms out of each band. The formation energy is from the elements' crystals, with no correction. The quench is many orders of magnitude faster than any real melt's, and the glass has no hydrogen or pores, so a deposited film may be denser or lighter. This composition may crystallise or unmix when it is really melted. The potentials' structures are approximate, which can leave the gaps a little too narrow, and the second's haven't been compared with measurements. No glass with Sb and without Ge was compared with measurements.", "check_against_measurements": "None of these values has been checked against measurements.", "atoms_in_the_cell": {"As": 9, "S": 44, "Sb": 11, "Se": 13, "Si": 5}, "shows_crystalline_order": false, "formation_energy_ev_per_atom": -0.186, "r2scan_gap_ev": null, "r2scan_gap_without_tail_states_ev": 2.121, "hse06_gap_ev": null, "hse06_gap_without_tail_states_ev": 2.715, "relaxation": {"converged": true, "largest_force_left_ev_per_angstrom": 0.038}, "structure_from_the_learned_potential": {"cubic_cell_side_angstrom": 13.19, "positions_angstrom": {"As": [[1.734, 5.558, 11.291], [4.884, 2.278, 12.906], [0.813, 12.347, 2.631], [0.477, 8.055, 5.491], [2.161, 0.796, 8.284], [10.021, 1.243, 8.506], [0.734, 9.444, 9.735], [2.011, 2.115, 1.044], [12.784, 5.162, 1.345]], "S": [[11.583, 10.497, 4.747], [1.001, 11.249, 11.037], [4.555, 8.95, 3.792], [7.471, 9.877, 7.409], [7.943, 2.141, 3.733], [11.426, 11.527, 8.419], [7.191, 9.623, 11.202], [2.138, 0.984, 2.999], [2.453, 11.012, 5.348], [12.6, 2.879, 6.756], [11.977, 3.927, 12.784], [11.079, 4.362, 2.657], [2.535, 11.044, 1.79], [11.772, 1.413, 9.92], [10.544, 11.423, 11.971], [1.2, 8.331, 3.338], [6.239, 0.88, 0.966], [8.229, 5.899, 4.419], [13.037, 12.935, 0.71], [8.832, 8.696, 0.744], [13.18, 5.869, 5.357], [7.386, 6.418, 8.213], [11.288, 10.287, 2.731], [7.656, 7.821, 4.917], [3.833, 3.438, 1.368], [9.412, 3.445, 8.507], [7.092, 4.222, 1.1], [3.99, 0.315, 9.531], [0.766, 5.975, 9.248], [9.569, 1.73, 0.764], [8.752, 5.022, 0.104], [1.793, 7.753, 11.953], [4.21, 8.908, 9.459], [7.046, 1.771, 10.479], [2.393, 7.705, 6.716], [5.973, 1.926, 4.244], [3.193, 0.772, 12.852], [8.568, 0.491, 10.178], [1.659, 2.752, 9.459], [7.93, 11.699, 3.87], [8.64, 3.477, 6.619], [12.006, 8.564, 10.563], [9.58, 5.121, 5.741], [11.975, 7.164, 0.698]], "Sb": [[9.013, 11.152, 0.719], [9.637, 11.908, 5.65], [1.992, 5.056, 6.522], [10.126, 9.624, 9.31], [4.176, 9.457, 6.179], [12.696, 10.671, 12.953], [5.473, 1.87, 8.283], [5.871, 12.688, 4.885], [5.94, 10.653, 9.326], [4.105, 8.639, 11.914], [10.4, 7.921, 2.445]], "Se": [[12.003, 4.979, 9.359], [3.928, 5.222, 10.378], [0.083, 10.625, 7.673], [5.475, 4.621, 5.761], [10.46, 8.061, 7.221], [5.337, 6.407, 7.333], [12.627, 0.752, 6.14], [10.763, 0.875, 4.696], [6.74, 11.315, 12.556], [3.336, 1.696, 6.426], [3.574, 4.953, 4.433], [6.939, 13.185, 7.206], [5.238, 6.306, 11.976]], "Si": [[12.833, 2.903, 8.891], [10.27, 3.701, 0.787], [2.662, 9.878, 3.546], [7.71, 2.231, 1.598], [8.232, 7.892, 6.963]]}}, "structure_relaxed_by_dft": {"cubic_cell_side_angstrom": 13.19, "positions_angstrom": {"As": [[1.925, 5.522, 11.595], [5.195, 2.614, 12.896], [1.116, 12.532, 2.383], [0.52, 7.673, 4.954], [1.842, 0.678, 7.743], [9.829, 1.456, 8.656], [0.858, 9.445, 9.648], [2.156, 2.13, 0.441], [12.786, 5.283, 1.345]], "S": [[10.868, 10.408, 4.843], [0.947, 11.364, 10.858], [4.6, 9.223, 4.002], [7.425, 9.969, 7.616], [7.95, 2.254, 3.908], [11.196, 11.239, 8.547], [7.156, 9.65, 11.611], [2.446, 1.159, 2.469], [1.825, 10.815, 4.975], [12.355, 2.681, 6.74], [12.133, 3.959, 12.738], [11.061, 4.447, 2.591], [2.644, 10.945, 1.555], [11.596, 1.549, 10.088], [10.583, 11.403, 12.13], [1.623, 7.892, 2.965], [6.219, 1.051, 1.123], [8.467, 5.905, 4.596], [0.073, 13.034, 0.466], [8.752, 8.862, 1.25], [0.118, 5.46, 4.897], [6.916, 6.569, 8.563], [11.689, 10.272, 2.94], [7.758, 7.813, 5.282], [3.704, 3.697, 1.045], [9.039, 3.581, 8.791], [7.449, 4.388, 1.335], [3.659, 12.859, 8.568], [1.364, 5.778, 9.392], [9.666, 1.712, 0.893], [8.797, 4.817, 12.997], [2.077, 7.626, 12.391], [4.285, 9.02, 9.726], [6.748, 1.503, 10.392], [2.095, 7.674, 6.637], [5.942, 2.222, 4.334], [3.645, 1.107, 12.23], [8.402, 0.348, 10.184], [1.663, 2.333, 9.325], [7.512, 11.949, 3.812], [8.416, 3.567, 6.841], [12.274, 8.475, 10.686], [9.701, 4.918, 5.794], [11.88, 7.244, 0.627]], "Sb": [[9.249, 11.262, 1.025], [9.504, 12.465, 5.217], [2.09, 4.461, 6.192], [10.161, 9.39, 9.803], [3.617, 9.602, 6.22], [12.859, 10.687, 12.823], [5.223, 1.61, 8.356], [5.611, 12.995, 4.95], [6.101, 10.681, 9.631], [4.33, 8.64, 12.179], [10.62, 8.021, 2.586]], "Se": [[12.483, 5.029, 9.167], [4.159, 5.2, 10.735], [12.932, 10.24, 7.663], [5.36, 4.942, 6.097], [10.215, 7.564, 7.916], [4.94, 6.823, 7.588], [12.481, 0.566, 5.853], [11.183, 0.813, 3.922], [6.979, 11.484, 12.889], [2.807, 1.858, 5.855], [3.776, 5.217, 4.417], [6.943, 0.165, 7.158], [5.462, 6.31, 12.292]], "Si": [[12.831, 2.759, 8.851], [10.396, 3.722, 0.709], [2.645, 9.746, 3.31], [7.8, 2.281, 1.757], [8.06, 7.933, 7.385]]}}, "notes_on_the_results": {"why_null": "Values of r2scan_gap_ev and hse06_gap_ev that aren't known to be sound are left out."}, "run_times": ["the first learned potential's quench at 0.5 K/ps in LAMMPS, 4 melts to a run, 4 runs (399 to 401 atoms): 5,853 to 6,442 s each on 4 vCPUs (AMD EPYC).", "the second learned potential's quench at 0.5 K/ps in LAMMPS, 16 melts to a run: 7,952 s on 16 vCPUs (AMD EPYC).", "the second learned potential's quench of small cells in LAMMPS, 6 cells to a run: 111 s on 8 vCPUs (AMD EPYC).", "r²SCAN-D3 relaxation of the atoms in the DFT code, 6 cells to a run: 456 s on 16 vCPUs (Intel Xeon).", "HSE06 single point, 6 cells to a run: 186 s on 16 vCPUs (Intel Xeon).", "r²SCAN-D3 single point, 6 cells to a run: 146 s on 16 vCPUs (Intel Xeon)."]}